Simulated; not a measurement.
{"material": "amorphous Si₆₀Y₂₄Al₁₆ oxide", "family": "silicate, aluminate and oxynitride glasses", "design": {"Al": 16, "Mg": 0, "Sr": 0, "La": 0, "Y": 24, "Sc": 0, "Ta": 0, "Ti": 0, "nitrogen": 0}, "nominal_atomic_percent": {"Si": 21.43, "Y": 8.57, "Al": 5.71, "O": 64.29}, "method": "One small cell of this glass, which a learned potential quenched from the melt. r²SCAN in the DFT code relaxed the atoms without spin, in a cell whose volume the potential had set, and HSE06 was run on the result. A gap lies between a cell's highest filled and lowest empty levels at Γ, so tail and defect states count. The formation energy is from the elements' crystals and O₂ and N₂ molecules, with no correction. The quench is many orders of magnitude faster than any real melt's, and the glass has no hydrogen or pores, so a deposited film may be denser or lighter. This composition may crystallise or unmix when it is really melted.", "check_against_measurements": "None of these values has been checked against measurements.", "atoms_in_the_cell": {"Al": 5, "O": 52, "Si": 17, "Y": 7}, "shows_crystalline_order": false, "formation_energy_ev_per_atom": -3.141, "r2scan_gap_ev": 4.78, "hse06_gap_ev": 5.887, "relaxation": {"converged": true, "steps": 8, "energy_change_ev": -0.138, "largest_force_left_ev_per_angstrom": 0.013}, "structure_from_the_learned_potential": {"cubic_cell_side_angstrom": 10.422, "positions_angstrom": {"Al": [[6.526, 1.532, 0.825], [1.635, 8.21, 3.513], [8.198, 2.108, 3.392], [5.042, 3.135, 8.525], [2.86, 5.265, 8.593]], "O": [[7.639, 7.037, 1.766], [1.295, 6.855, 4.861], [9.519, 9.818, 5.843], [6.47, 3.512, 7.414], [9.922, 6.325, 0.509], [3.845, 6.295, 4.569], [9.522, 6.21, 3.457], [3.93, 4.228, 7.441], [5.395, 8.587, 8.177], [9.973, 5.206, 5.875], [7.793, 4.795, 0.513], [7.41, 7.369, 6.956], [4.489, 0.399, 5.377], [2.846, 8.932, 4.491], [10.042, 2.887, 10.295], [5.047, 9.416, 3.16], [2.099, 4.174, 1.203], [8.415, 1.413, 7.412], [4.681, 1.581, 7.631], [9.563, 2.532, 2.346], [4.262, 8.33, 0.802], [6.841, 2.426, 2.32], [6.997, 9.976, 6.519], [0.922, 4.547, 3.503], [4.337, 3.219, 1.832], [9.935, 6.981, 7.796], [2.671, 1.783, 0.15], [2.889, 6.708, 7.235], [5.448, 0.221, 0.886], [2.208, 7.194, 2.141], [1.166, 4.885, 8.224], [7.76, 3.016, 4.837], [2.788, 10.026, 7.244], [4.55, 3.405, 4.925], [8.437, 0.441, 3.764], [8.112, 8.299, 4.125], [3.023, 6.519, 9.925], [8.24, 1.136, 0.397], [6.121, 2.605, 9.892], [2.921, 10.298, 1.885], [2.604, 2.148, 6.241], [3.8, 3.936, 9.67], [2.048, 9.662, 9.92], [8.87, 4.637, 7.931], [8.767, 9.255, 8.287], [7.038, 5.744, 3.943], [7.818, 7.126, 9.531], [4.44, 5.859, 1.746], [0.13, 9.061, 3.525], [2.283, 4.685, 5.641], [5.291, 8.326, 5.52], [0.458, 0.626, 1.067]], "Si": [[8.019, 6.902, 3.351], [9.687, 1.686, 0.917], [3.512, 0.862, 6.693], [8.56, 10.285, 7.054], [10.24, 5.39, 7.559], [4.449, 9.707, 1.681], [8.334, 6.351, 0.422], [6.193, 8.539, 6.822], [0.233, 5.616, 4.46], [2.0, 0.364, 0.6], [3.409, 3.561, 6.051], [3.428, 6.932, 1.06], [8.519, 7.658, 8.19], [3.26, 3.214, 0.612], [9.208, 9.541, 4.242], [4.372, 9.325, 4.622], [2.731, 6.314, 5.684]], "Y": [[6.203, 4.545, 2.049], [6.356, 1.759, 5.987], [8.156, 2.942, 9.039], [0.027, 4.502, 1.433], [3.32, 8.528, 8.686], [7.519, 4.859, 6.012], [3.177, 4.643, 3.239]]}}, "structure_relaxed_by_dft": {"cubic_cell_side_angstrom": 10.422, "positions_angstrom": {"Al": [[6.512, 1.535, 0.849], [1.658, 8.238, 3.479], [8.208, 2.121, 3.401], [5.037, 3.116, 8.54], [2.862, 5.262, 8.595]], "O": [[7.636, 6.996, 1.769], [1.323, 6.86, 4.832], [9.524, 9.803, 5.833], [6.477, 3.491, 7.424], [9.924, 6.338, 0.48], [3.879, 6.296, 4.537], [9.548, 6.196, 3.425], [3.959, 4.251, 7.439], [5.358, 8.606, 8.168], [9.983, 5.228, 5.862], [7.805, 4.792, 0.484], [7.399, 7.369, 6.967], [4.479, 0.396, 5.382], [2.849, 8.92, 4.517], [10.067, 2.895, 10.304], [5.049, 9.423, 3.157], [2.124, 4.189, 1.224], [8.389, 1.389, 7.397], [4.677, 1.589, 7.612], [9.543, 2.578, 2.345], [4.247, 8.338, 0.786], [6.842, 2.454, 2.335], [6.996, 9.951, 6.503], [0.943, 4.539, 3.511], [4.358, 3.209, 1.824], [9.924, 6.97, 7.814], [2.654, 1.769, 0.219], [2.901, 6.718, 7.214], [5.388, 0.253, 0.889], [2.226, 7.194, 2.14], [1.164, 4.89, 8.217], [7.758, 3.004, 4.867], [2.759, 10.037, 7.236], [4.552, 3.389, 4.955], [8.436, 0.439, 3.739], [8.138, 8.291, 4.111], [3.016, 6.516, 9.919], [8.235, 1.197, 0.397], [6.127, 2.608, 9.9], [2.886, 10.257, 1.93], [2.595, 2.161, 6.264], [3.779, 3.9, 9.673], [2.014, 9.682, 9.948], [8.864, 4.625, 7.91], [8.763, 9.258, 8.29], [7.072, 5.735, 3.948], [7.801, 7.128, 9.531], [4.438, 5.852, 1.723], [0.147, 9.083, 3.489], [2.31, 4.693, 5.616], [5.292, 8.318, 5.512], [0.43, 0.63, 1.131]], "Si": [[8.044, 6.888, 3.344], [9.687, 1.714, 0.935], [3.497, 0.866, 6.695], [8.555, 10.264, 7.038], [10.236, 5.388, 7.554], [4.423, 9.707, 1.685], [8.346, 6.35, 0.413], [6.176, 8.535, 6.833], [0.262, 5.628, 4.446], [1.963, 0.35, 0.651], [3.405, 3.563, 6.07], [3.431, 6.932, 1.053], [8.515, 7.663, 8.197], [3.254, 3.202, 0.634], [9.224, 9.544, 4.23], [4.374, 9.321, 4.622], [2.77, 6.32, 5.653]], "Y": [[6.218, 4.569, 1.998], [6.339, 1.738, 6.003], [8.177, 2.904, 9.049], [0.046, 4.521, 1.417], [3.263, 8.547, 8.682], [7.524, 4.833, 6.02], [3.189, 4.615, 3.251]]}}, "run_times": ["a learned potential's quench at 7 K/ps in LAMMPS, 4 melts to a run, 4 runs (398 to 403 atoms): 4,200 to 4,607 s each on 4 vCPUs (AMD EPYC).", "a learned potential's quench of 6 small cells in LAMMPS (81 atoms): 206 s on 4 vCPUs (AMD EPYC).", "r²SCAN relaxation, 6 runs (79 to 81 atoms): 22 to 106 s each on 16 vCPUs (AMD EPYC, Intel Xeon).", "r²SCAN single point, 6 runs (79 to 81 atoms): 7 to 28 s each on 16 vCPUs (AMD EPYC, Intel Xeon).", "HSE06 single point, 6 runs (79 to 81 atoms): 11 to 51 s each on 16 vCPUs (AMD EPYC, Intel Xeon)."]}